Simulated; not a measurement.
{"formula": "BaY4Zn5", "space_group": "P4/mmm", "property": "Bader charges", "method": {"name": "r²SCAN, with Bader's analysis of the density", "program": "our DFT code", "known_error": "In our tests on over 100 crystals, our DFT code's and VASP's mean charges of an element differed by 0.01 e in the median, and by about 0.3 e at most, in perchlorates, where our DFT code's match a calculation with all the electrons."}, "notes": ["Sites are numbered by element in the order of the structure's list, and are given only where an element's atoms differ by 0.05 e or more.", "A Bader charge is not an oxidation state: in a salt it's usually smaller, and in an alloy it also counts how the atoms share the space.", "Our own script averages the atoms' charges, and gives any maximum of the density on a bond between two like atoms of a non-metal or metalloid to those atoms.", "Electrons between the atoms, as in an electride, count as an atom's unless the density has a maximum there."], "values": {"mean_charges_e": {"Ba": 0.99, "Y": 1.48, "Zn": -1.39}, "charges_of_unlike_sites_e": {"Zn1": -1.49, "Zn2": -1.28, "Zn3": -1.44}, "mean_basin_volumes_Å3": {"Ba": 28.9, "Y": 17.8, "Zn": 28.7}}, "structure": {"cell": {"a": 3.634, "c": 18.444}, "sites": [["Ba", "1a", 0, 0, 0], ["Y", "2g", 0, 0, 0.2151], ["Y", "2g", 0, 0, 0.4053], ["Zn", "1d", 0.5, 0.5, 0.5], ["Zn", "2h", 0.5, 0.5, 0.1301], ["Zn", "2h", 0.5, 0.5, 0.309]], "relaxed_in": "r²SCAN", "starting_structure": "a guess, made by putting other elements into a structure that a learned potential had relaxed, and scaling its cell"}, "ground_state": {"method": "r²SCAN", "program": "our DFT code", "energy_above_hull_meV_per_atom": 44, "magnetic_order": "none"}, "run_times": {"this_property": ["Our DFT code, r²SCAN single point with Bader charges (10 atoms, 392 k-points): 33 s on 4 vCPUs (Intel Xeon)."]}}